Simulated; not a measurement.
{"series": "V in place of W at the dislocations of W", "what_changes": "the dislocation", "about": "These values are gathered from the members' own records, and the series may have further members that aren't given here. A pair of members is compared in the methods that have both. The methods disagree on it if two put it in opposite orders, each by more than any stated margin, and it's otherwise too close to tell if one is within that margin. Signs are counted likewise. A percentage is null where the mean size is within the margin. Agreement between methods doesn't show that they're right.", "quantities": [{"quantity": "the binding energy at the best place found, in eV (positive for attraction)", "methods_and_checks": ["Plane-wave PAW DFT, on periodic arrays of dislocations 1 to 4 nm apart. PBEsol relaxed the structures, or RPBE those of Fe, Co and Ni, and the other methods are single points. This kind of calculation narrowly missed its check against measurements. r²SCAN gave 9 of 13 bindings within a factor of 1.5 (median error 18%), while H in Al, N in Fe, O in Ta and Ag in Al were 36 to 70% too weak. Differences between like cases had 13 of 16 signs right, but a median error of 53%, where 50% was allowed. That covers only the hosts Al, Fe, Ni, Cu, Ag, Ta and W."], "members": [{"member": "1/2⟨111⟩ 71° mixed dislocation", "PBEsol": 0.43, "r²SCAN": 0.43, "RPBE": 0.37}, {"member": "1/2⟨111⟩ edge dislocation", "PBEsol": 0.42, "r²SCAN": 0.46, "RPBE": 0.37}, {"member": "1/2⟨111⟩ screw dislocation", "PBEsol": 0.04, "r²SCAN": 0.05, "RPBE": 0.04}, {"member": "⟨100⟩ edge dislocation", "PBEsol": 0.65, "r²SCAN": 0.62, "RPBE": 0.55}], "agreement": {"margin": 0.03, "all methods": {"on_each_member's_sign": {"agree": 4, "disagree": 0}, "on_each_pair's_order": {"agree": 5, "disagree": 0, "too_close_to_tell": 1}}, "r²SCAN against PBEsol": {"on_each_member's_sign": {"agree": 4, "disagree": 0}, "on_each_pair's_order": {"agree": 5, "disagree": 0, "too_close_to_tell": 1}, "mean_difference": 0.005, "mean_absolute_difference_as_percent_of_the_mean_size": 5.2, "mean_absolute_difference_in_changes_between_members_as_percent_of_their_mean_size": 12.0}, "RPBE against PBEsol": {"on_each_member's_sign": {"agree": 4, "disagree": 0}, "on_each_pair's_order": {"agree": 5, "disagree": 0, "too_close_to_tell": 1}, "mean_difference": -0.0525, "mean_absolute_difference_as_percent_of_the_mean_size": 13.6, "mean_absolute_difference_in_changes_between_members_as_percent_of_their_mean_size": 16.8}}}]}